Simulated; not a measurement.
{"material": "C2/c Ta₂O₅(100) on Cmc2₁ BaZnF₄(110)", "family": "junctions of semiconductors and insulators", "design": {"substrate": "BaZnF4", "film": "Ta2O5", "fit": 1}, "method": "One abrupt interface between two stoichiometric slabs in vacuum, at 0 K, with the film strained to the substrate. Indices are on the axes of each space group's standard setting. Each crystal was relaxed beforehand in r²SCAN+rVV10 in VASP. The learned potential PET-MAD ranked its faces and endings, and with D3 chose the arrangement, and but for magnetic metals and some other magnets set the film's thinning and inner displacements and each slab's far face, which DFT holds as they are. r²SCAN+rVV10 in our DFT code (PAW, 480 eV, dipole correction) relaxed up to 6 Å on each side of the interface, and the same atoms of each slab alone, for up to three pairs of endings. The values are those of the pair with the highest work of separation less the cost of its two cuts, which is the potential's less what the bare slabs gain in DFT. Band edges are those of the unstrained bulk crystals in HSE06, plus any spin–orbit shift from r²SCAN in VASP, lined up by the atoms' potentials in each slab's middle, and followed to the interface along any field there.", "check_against_measurements": {"summary": "The valence offsets were compared with published measurements on 103 pairs, whatever face was measured, and the conduction offsets on 40, many of them derived from measured gaps. They were 0.91 and 0.93 eV off (root mean square). Half of the valence offsets were within 0.38 eV, but 19 missed by over 1 eV, and the worst by 3.9 eV. Sorted afterwards, those with a face that is said to be made neutral by a partly filled plane, or with a warning of a field, did no better than predicting no change, and those with a gap of over 6 eV were about 1.2 eV off. The work and the dipole are unchecked. About a fifth of the library was added after this comparison: most of its magnets, ordered alloys and semimetals, every crystal of over 24 atoms, and those with Pr, Nd or a noble gas.", "properties": {"valence offset": {"bar": "missed, with a mean error in a change of 0.92 eV, against a bar of 0.35 and 1.76 for predicting no change", "least_change_taken_as_resolved": "0.95 eV"}, "conduction offset": {"bar": "missed, with a mean error in a change of 0.70 eV, against a bar of 0.35 and 1.42 for predicting no change", "least_change_taken_as_resolved": "0.95 eV"}}}, "known_limit": "Our DFT code often warns that a k-mesh, which is shifted off Γ, lacks the crystal's symmetry. For 107 bulk crystals with that warning, the HSE06 gaps were within 0.1 eV of VASP's. Its effect on the slabs is untested.", "warnings": ["This is the B form of Ta₂O₅, which is made under pressure, and not the form of usual films.", "Nothing tests how far the two crystals would react in time, or whether this interface could be grown. Other faces, endings or oxygen contents can give very different values."], "caution": "Some of these results are doubtful; see the notes after them.", "substrate": {"formula": "BaZnF4", "space_group": "Cmc2_1", "lattice_lengths_A": [4.213, 14.326, 5.765], "face": "(110)", "cells_in_the_ending": 1, "outer_planes_before_relaxing": "F, Zn at 0.5 Å, F₂ at 0.9 Å, BaF at 1.7 Å (the cut goes through a plane of ZnF₂, and leaves it partly filled, with F)", "on_the_relaxed_bare_face": "each element's outermost atom lies at a depth of 0.0 Å for F, 0.7 Å for Zn and 1.6 Å for Ba", "hse06_gap_eV": 7.17, "r2scan_rvv10_gap_without_spin_orbit_coupling_eV": 5.39, "spin_orbit_coupling_included": true, "bare_ionisation_energy_eV": 8.85, "bare_electron_affinity_eV": 1.69}, "film": {"formula": "Ta2O5", "space_group": "C2/c", "lattice_lengths_A": [12.798, 4.838, 5.511], "face": "(100)", "cells_in_the_ending": 1, "outer_planes_before_relaxing": "O₂, Ta₂ at 0.8 Å, O₂ at 1.2 Å, O₂ at 2.5 Å", "on_the_relaxed_bare_face": "each element's outermost atom lies at a depth of 0.0 Å for O and 0.7 Å for Ta", "note": "The lattice lengths are the unstrained crystal's, and the bare levels the strained film's.", "hse06_gap_eV": 4.69, "r2scan_rvv10_gap_without_spin_orbit_coupling_eV": 3.68, "spin_orbit_coupling_included": true, "bare_ionisation_energy_eV": 8.67, "bare_electron_affinity_eV": 3.98}, "fit": "3 cells of Ta₂O₅(100) on 2 of BaZnF₄(110), with [001] along [001], in 86.1 Å² and 246 atoms; the film is strained by +4.6% and +2.9% in the plane and −2.3% along its normal", "values": {"valence_offset_eV": 0.69, "conduction_offset_eV": -1.79, "work_of_separation_J_per_m2": 1.27, "shortest_distance_across_A": 1.97, "interface_dipole_eV": 0.5, "alignment": "straddling (type I), with the lower conduction edge in Ta₂O₅ and the higher valence edge in Ta₂O₅"}, "standard_errors": {}, "definitions": {"valence_offset_eV": "The film's valence edge less the substrate's.", "conduction_offset_eV": "The film's conduction edge less the substrate's.", "work_of_separation_J_per_m2": "The energy to part the interface into two relaxed slabs, with the film still strained.", "shortest_distance_across_A": "The shortest distance between an atom of the substrate and one of the film.", "interface_dipole_eV": "How far joining raises the film's levels against the substrate's, from where a common vacuum level puts them."}, "search": ["the learned potential PET-MAD, with D3's dispersion, relaxed 64 placings of 2 pairs of endings, and has a work of separation of 1.23 J/m² for this one", "BaZnF₄ ends, before relaxing and in one cell of its face, in F, Zn at 0.5 Å, F₂ at 0.9 Å, BaF at 1.7 Å (the cut goes through a plane of ZnF₂, and leaves it partly filled, with F)", "Ta₂O₅ ends, before relaxing and in one cell of its face, in O₂, Ta₂ at 0.8 Å, O₂ at 1.2 Å, O₂ at 2.5 Å"], "other_endings": ["in the same DFT with BaZnF₄ ending in BaF, F₂ at 1.0 Å, ZnF at 1.5 Å, ZnF at 1.9 Å, which ranks 0.58 J/m² behind: valence offset +1.59 eV, conduction offset −0.89 eV, dipole +2.65 eV and work of separation 0.75 J/m², with a bare ionisation energy of 7.61 eV for BaZnF₄ and Ta–F nearest across (its joined cell's furthest atom, of F, moved 1.29 Å; less sure, for states deep in a bare slab's gap and a rearranged joined cell)"], "bonding": "shortest distance across 1.97 Å (Ta–F, the film's atom first); contacts within 1.17 times their covalent radii and 0.7 Å of both atoms' shortest: Ta–F 5.8 per nm² at 1.97–2.16 Å, O–Zn 5.8 per nm² at 1.97–2.08 Å, O–Ba 1.2 per nm² at 2.79 Å", "structure": {"cell_A": [[5.765, 0.0, 0.0], [0.0, 14.933, 0.0], [0.0, 0.0, 51.84]], "symbols": "F Zn F F Ba F F Ba F F Zn F F Zn F F Ba F F Ba F F Zn F F Zn F F Ba F F Ba F F Zn F F Zn F F Ba F F Ba F F Zn F F Zn F F Ba F F Ba F F Zn F F Zn F F Ba F F Ba F F Zn F F Zn F F Ba F F Ba F F Zn F F Zn F F Ba F F Ba F F Zn F F Zn F F Ba F F Ba F F Zn F F Zn F F Ba F F Ba F F Zn F O O Ta Ta O O O O O O Ta Ta O O O O Ta Ta O O O O O O Ta Ta O O O O Ta Ta O O O O O O Ta Ta O O O O Ta Ta O O O O O O Ta Ta O O O O Ta Ta O O O O O O Ta Ta O O O O Ta Ta O O O O O O Ta Ta O O O O Ta Ta O O O O O O Ta Ta O O O O Ta Ta O O O O O O Ta Ta O O O O Ta Ta O O O O O O Ta Ta O O", "substrate_atoms": 120, "positions_from_the_learned_potential_A": [[2.77, 2.72, 6.51], [2.82, 1.02, 7.23], [4.24, 7.26, 7.34], [1.52, 7.12, 7.39], [2.99, 4.8, 8.09], [5.36, 3.62, 8.6], [2.65, 1.68, 9.12], [5.76, 0.74, 9.31], [4.38, 6.07, 9.95], [1.37, 5.63, 9.97], [5.55, 4.51, 10.4], [3.63, 3.75, 10.72], [0.82, 2.93, 10.97], [2.68, 2.1, 11.19], [4.24, 0.97, 11.46], [1.48, 0.55, 11.56], [2.86, 5.9, 12.2], [5.52, 4.96, 12.5], [2.64, 2.84, 13.13], [5.75, 1.91, 13.4], [4.36, 7.25, 14.03], [1.35, 6.86, 14.14], [5.56, 5.72, 14.48], [3.7, 4.88, 14.72], [0.81, 4.11, 14.95], [2.67, 3.27, 15.2], [4.24, 2.13, 15.53], [1.48, 1.74, 15.65], [2.87, 7.08, 16.27], [5.52, 6.15, 16.55], [2.64, 4.03, 17.17], [5.75, 3.1, 17.44], [4.36, 0.97, 18.07], [1.35, 0.58, 18.18], [5.56, 6.91, 18.52], [3.7, 6.07, 18.77], [0.81, 5.3, 18.99], [2.67, 4.45, 19.24], [4.24, 3.32, 19.57], [1.48, 2.93, 19.69], [2.87, 0.8, 20.31], [5.52, 7.34, 20.59], [2.64, 5.21, 21.21], [0.01, 4.24, 21.53], [4.25, 2.16, 22.18], [1.33, 1.8, 22.16], [5.53, 0.67, 22.47], [3.78, 7.34, 22.86], [0.8, 6.45, 22.94], [2.71, 5.71, 23.37], [4.41, 4.81, 23.66], [1.63, 4.06, 23.78], [2.68, 1.7, 24.42], [5.62, 1.06, 24.44], [2.27, 6.72, 25.04], [0.25, 5.08, 25.71], [3.91, 3.4, 25.84], [1.14, 2.57, 26.79], [3.7, 2.83, 27.62], [3.91, 0.78, 26.83], [2.77, 10.19, 6.51], [2.82, 8.49, 7.23], [4.24, 14.73, 7.34], [1.52, 14.58, 7.39], [2.99, 12.27, 8.09], [5.36, 11.09, 8.6], [2.65, 9.15, 9.12], [5.76, 8.21, 9.31], [4.38, 13.54, 9.95], [1.37, 13.09, 9.97], [5.55, 11.97, 10.4], [3.63, 11.22, 10.72], [0.82, 10.4, 10.97], [2.68, 9.57, 11.19], [4.24, 8.44, 11.46], [1.48, 8.02, 11.56], [2.86, 13.37, 12.2], [5.52, 12.43, 12.5], [2.64, 10.3, 13.13], [5.75, 9.38, 13.4], [4.36, 14.71, 14.03], [1.35, 14.33, 14.14], [5.56, 13.19, 14.48], [3.7, 12.35, 14.72], [0.81, 11.58, 14.95], [2.67, 10.73, 15.2], [4.24, 9.6, 15.53], [1.48, 9.21, 15.65], [2.87, 14.55, 16.27], [5.52, 13.62, 16.55], [2.64, 11.49, 17.17], [5.75, 10.57, 17.44], [4.36, 8.44, 18.07], [1.35, 8.05, 18.18], [5.56, 14.38, 18.52], [3.7, 13.53, 18.77], [0.81, 12.77, 18.99], [2.67, 11.92, 19.24], [4.24, 10.79, 19.57], [1.48, 10.4, 19.69], [2.87, 8.27, 20.31], [5.52, 14.81, 20.59], [2.64, 12.68, 21.21], [5.74, 11.75, 21.56], [4.44, 9.62, 22.25], [1.42, 9.17, 22.34], [5.61, 8.04, 22.45], [3.76, 14.59, 22.8], [0.79, 13.93, 22.91], [2.61, 13.03, 23.33], [4.21, 11.95, 23.82], [1.45, 11.54, 23.87], [2.94, 9.4, 24.54], [0.27, 9.19, 25.23], [2.46, 14.01, 25.08], [5.44, 13.62, 25.43], [3.99, 10.7, 26.83], [0.91, 11.84, 26.94], [0.47, 9.92, 26.97], [4.05, 6.14, 27.05], [4.86, 13.95, 45.33], [1.97, 8.98, 45.33], [3.44, 12.81, 44.66], [0.55, 10.13, 44.66], [1.95, 11.48, 44.7], [4.84, 11.45, 44.7], [0.58, 9.62, 42.85], [3.46, 13.33, 42.85], [2.45, 11.24, 41.5], [5.33, 11.71, 41.49], [0.97, 10.26, 41.1], [3.85, 12.69, 41.1], [4.78, 9.31, 40.36], [1.9, 13.65, 40.35], [0.76, 11.16, 39.24], [3.63, 11.8, 39.25], [4.58, 10.2, 38.5], [1.71, 12.74, 38.49], [3.09, 9.24, 38.11], [0.21, 13.71, 38.12], [2.18, 12.05, 36.77], [5.02, 10.9, 36.77], [4.1, 13.72, 35.44], [1.22, 9.24, 35.43], [2.61, 12.75, 35.04], [5.49, 10.22, 35.05], [0.67, 11.8, 34.3], [3.56, 11.16, 34.29], [2.4, 13.66, 33.17], [5.26, 9.31, 33.21], [0.46, 12.68, 32.46], [3.35, 10.25, 32.4], [4.76, 11.68, 32.04], [1.87, 11.26, 32.06], [3.65, 9.57, 30.63], [0.81, 13.34, 30.69], [5.26, 11.33, 29.13], [2.41, 11.53, 29.12], [3.73, 10.21, 28.82], [0.87, 12.71, 28.93], [2.07, 9.14, 28.01], [5.15, 13.79, 28.18], [4.86, 8.97, 45.33], [1.97, 4.0, 45.33], [3.44, 7.83, 44.66], [0.55, 5.16, 44.66], [1.95, 6.51, 44.7], [4.84, 6.48, 44.7], [0.58, 4.64, 42.85], [3.46, 8.35, 42.85], [2.45, 6.26, 41.5], [5.33, 6.74, 41.49], [0.97, 5.29, 41.1], [3.85, 7.71, 41.1], [4.78, 4.33, 40.36], [1.9, 8.67, 40.35], [0.76, 6.18, 39.24], [3.63, 6.82, 39.25], [4.58, 5.22, 38.5], [1.71, 7.76, 38.49], [3.09, 4.27, 38.11], [0.21, 8.74, 38.12], [2.18, 7.08, 36.77], [5.02, 5.93, 36.77], [4.1, 8.74, 35.44], [1.22, 4.26, 35.43], [2.61, 7.78, 35.04], [5.49, 5.24, 35.05], [0.67, 6.82, 34.3], [3.56, 6.18, 34.29], [2.41, 8.68, 33.2], [5.29, 4.34, 33.18], [0.45, 7.72, 32.51], [3.34, 5.3, 32.42], [4.73, 6.79, 32.07], [1.84, 6.3, 32.03], [3.79, 4.74, 30.7], [0.84, 8.61, 30.83], [5.59, 6.42, 29.17], [2.61, 6.89, 29.25], [3.8, 5.48, 28.89], [0.94, 7.9, 29.14], [2.4, 4.29, 28.34], [5.19, 8.85, 28.25], [4.86, 4.0, 45.33], [1.97, 13.96, 45.33], [3.44, 2.86, 44.66], [0.55, 0.18, 44.66], [1.95, 1.53, 44.7], [4.84, 1.5, 44.7], [0.58, 14.6, 42.85], [3.46, 3.37, 42.85], [2.45, 1.28, 41.5], [5.33, 1.76, 41.49], [0.97, 0.31, 41.1], [3.85, 2.73, 41.1], [4.78, 14.29, 40.36], [1.9, 3.69, 40.35], [0.76, 1.2, 39.24], [3.63, 1.84, 39.25], [4.58, 0.25, 38.5], [1.71, 2.78, 38.49], [3.09, 14.22, 38.11], [0.21, 3.76, 38.12], [2.18, 2.1, 36.77], [5.02, 0.95, 36.77], [4.1, 3.76, 35.44], [1.22, 14.22, 35.43], [2.61, 2.8, 35.04], [5.49, 0.26, 35.05], [0.67, 1.84, 34.3], [3.56, 1.2, 34.29], [2.4, 3.71, 33.17], [5.27, 14.27, 33.18], [0.47, 2.75, 32.41], [3.36, 0.31, 32.41], [4.75, 1.76, 32.04], [1.87, 1.29, 32.05], [3.73, 14.6, 30.64], [0.88, 3.35, 30.66], [5.41, 1.41, 28.96], [2.61, 1.71, 28.88], [3.75, 0.07, 28.78], [0.88, 2.78, 28.82], [2.22, 14.01, 28.3], [5.2, 3.99, 28.28]], "relaxed_positions_A": [[2.77, 2.72, 6.51], [2.82, 1.02, 7.23], [4.24, 7.26, 7.34], [1.52, 7.12, 7.39], [2.99, 4.8, 8.09], [5.36, 3.62, 8.6], [2.65, 1.68, 9.12], [5.76, 0.74, 9.31], [4.38, 6.07, 9.95], [1.37, 5.63, 9.97], [5.55, 4.51, 10.4], [3.63, 3.75, 10.72], [0.82, 2.93, 10.97], [2.68, 2.1, 11.19], [4.24, 0.97, 11.46], [1.48, 0.55, 11.56], [2.86, 5.9, 12.2], [5.52, 4.96, 12.5], [2.64, 2.84, 13.13], [5.75, 1.91, 13.4], [4.36, 7.25, 14.03], [1.35, 6.86, 14.14], [5.56, 5.72, 14.48], [3.7, 4.88, 14.72], [0.81, 4.11, 14.95], [2.67, 3.27, 15.2], [4.24, 2.13, 15.53], [1.48, 1.74, 15.65], [2.87, 7.08, 16.27], [5.52, 6.15, 16.55], [2.64, 4.03, 17.17], [5.75, 3.1, 17.44], [4.36, 0.97, 18.07], [1.35, 0.58, 18.18], [5.56, 6.91, 18.52], [3.7, 6.07, 18.77], [0.81, 5.3, 18.99], [2.67, 4.45, 19.24], [4.24, 3.32, 19.57], [1.48, 2.93, 19.69], [2.87, 0.8, 20.31], [5.52, 7.34, 20.59], [2.64, 5.21, 21.21], [0.01, 4.25, 21.53], [4.25, 2.16, 22.17], [1.32, 1.8, 22.15], [5.53, 0.67, 22.47], [3.76, 7.36, 22.86], [0.81, 6.46, 22.93], [2.71, 5.72, 23.36], [4.42, 4.84, 23.66], [1.64, 4.06, 23.78], [2.68, 1.68, 24.4], [5.62, 1.06, 24.44], [2.25, 6.73, 25.04], [0.26, 5.06, 25.71], [3.91, 3.41, 25.81], [1.14, 2.55, 26.79], [3.67, 2.83, 27.59], [3.92, 0.8, 26.82], [2.77, 10.19, 6.51], [2.82, 8.49, 7.23], [4.24, 14.73, 7.34], [1.52, 14.58, 7.39], [2.99, 12.27, 8.09], [5.36, 11.09, 8.6], [2.65, 9.15, 9.12], [5.76, 8.21, 9.31], [4.38, 13.54, 9.95], [1.37, 13.09, 9.97], [5.55, 11.97, 10.4], [3.63, 11.22, 10.72], [0.82, 10.4, 10.97], [2.68, 9.57, 11.19], [4.24, 8.44, 11.46], [1.48, 8.02, 11.56], [2.86, 13.37, 12.2], [5.52, 12.43, 12.5], [2.64, 10.3, 13.13], [5.75, 9.38, 13.4], [4.36, 14.71, 14.03], [1.35, 14.33, 14.14], [5.56, 13.19, 14.48], [3.7, 12.35, 14.72], [0.81, 11.58, 14.95], [2.67, 10.73, 15.2], [4.24, 9.6, 15.53], [1.48, 9.21, 15.65], [2.87, 14.55, 16.27], [5.52, 13.62, 16.55], [2.64, 11.49, 17.17], [5.75, 10.57, 17.44], [4.36, 8.44, 18.07], [1.35, 8.05, 18.18], [5.56, 14.38, 18.52], [3.7, 13.53, 18.77], [0.81, 12.77, 18.99], [2.67, 11.92, 19.24], [4.24, 10.79, 19.57], [1.48, 10.4, 19.69], [2.87, 8.27, 20.31], [5.52, 14.81, 20.59], [2.64, 12.68, 21.21], [5.74, 11.76, 21.55], [4.44, 9.63, 22.23], [1.41, 9.18, 22.33], [5.61, 8.05, 22.45], [3.76, 14.59, 22.79], [0.8, 13.94, 22.91], [2.6, 13.03, 23.31], [4.2, 11.94, 23.79], [1.44, 11.55, 23.85], [2.93, 9.41, 24.5], [0.28, 9.22, 25.22], [2.49, 14.0, 25.07], [5.41, 13.61, 25.4], [3.97, 10.72, 26.82], [0.91, 11.85, 26.94], [0.46, 9.93, 26.96], [4.04, 6.13, 27.02], [4.85, 13.96, 45.32], [1.97, 8.99, 45.31], [3.43, 12.82, 44.65], [0.55, 10.14, 44.64], [1.95, 11.49, 44.69], [4.83, 11.46, 44.69], [0.57, 9.62, 42.83], [3.45, 13.33, 42.84], [2.44, 11.25, 41.48], [5.33, 11.72, 41.47], [0.96, 10.27, 41.08], [3.84, 12.7, 41.08], [4.77, 9.32, 40.34], [1.9, 13.65, 40.34], [0.76, 11.16, 39.23], [3.62, 11.8, 39.23], [4.57, 10.21, 38.48], [1.7, 12.74, 38.48], [3.08, 9.25, 38.09], [0.2, 13.72, 38.1], [2.17, 12.06, 36.76], [5.01, 10.91, 36.75], [4.1, 13.72, 35.42], [1.21, 9.24, 35.41], [2.61, 12.76, 35.03], [5.48, 10.22, 35.03], [0.66, 11.8, 34.28], [3.56, 11.16, 34.28], [2.4, 13.67, 33.16], [5.26, 9.32, 33.18], [0.46, 12.7, 32.44], [3.36, 10.26, 32.38], [4.76, 11.69, 32.02], [1.88, 11.27, 32.04], [3.64, 9.57, 30.62], [0.81, 13.37, 30.68], [5.24, 11.36, 29.12], [2.39, 11.52, 29.12], [3.74, 10.22, 28.81], [0.89, 12.73, 28.91], [2.07, 9.15, 27.99], [5.16, 13.81, 28.17], [4.85, 8.98, 45.32], [1.97, 4.01, 45.31], [3.43, 7.84, 44.65], [0.55, 5.16, 44.64], [1.95, 6.51, 44.69], [4.83, 6.48, 44.69], [0.57, 4.65, 42.83], [3.45, 8.36, 42.84], [2.44, 6.27, 41.48], [5.33, 6.74, 41.47], [0.96, 5.29, 41.08], [3.84, 7.72, 41.08], [4.77, 4.34, 40.34], [1.9, 8.68, 40.34], [0.76, 6.18, 39.23], [3.62, 6.82, 39.23], [4.57, 5.23, 38.48], [1.7, 7.77, 38.48], [3.08, 4.27, 38.09], [0.2, 8.74, 38.1], [2.17, 7.08, 36.76], [5.01, 5.93, 36.75], [4.1, 8.74, 35.42], [1.21, 4.27, 35.41], [2.61, 7.78, 35.03], [5.48, 5.25, 35.03], [0.66, 6.83, 34.28], [3.56, 6.19, 34.28], [2.41, 8.69, 33.18], [5.28, 4.35, 33.16], [0.46, 7.73, 32.49], [3.34, 5.3, 32.4], [4.74, 6.79, 32.05], [1.85, 6.31, 32.02], [3.79, 4.74, 30.68], [0.83, 8.61, 30.8], [5.6, 6.42, 29.12], [2.61, 6.9, 29.24], [3.8, 5.48, 28.87], [0.96, 7.9, 29.11], [2.39, 4.3, 28.32], [5.18, 8.86, 28.24], [4.85, 4.0, 45.32], [1.97, 13.97, 45.31], [3.43, 2.86, 44.65], [0.55, 0.18, 44.64], [1.95, 1.53, 44.69], [4.83, 1.5, 44.69], [0.57, 14.6, 42.83], [3.45, 3.38, 42.84], [2.44, 1.29, 41.48], [5.33, 1.76, 41.47], [0.96, 0.31, 41.08], [3.84, 2.74, 41.08], [4.77, 14.29, 40.34], [1.9, 3.7, 40.34], [0.76, 1.21, 39.23], [3.62, 1.85, 39.23], [4.57, 0.25, 38.48], [1.7, 2.79, 38.48], [3.08, 14.23, 38.09], [0.2, 3.77, 38.1], [2.17, 2.1, 36.76], [5.01, 0.95, 36.75], [4.1, 3.77, 35.42], [1.21, 14.22, 35.41], [2.61, 2.8, 35.03], [5.48, 0.27, 35.03], [0.66, 1.85, 34.28], [3.56, 1.21, 34.28], [2.39, 3.71, 33.15], [5.27, 14.28, 33.16], [0.48, 2.76, 32.4], [3.36, 0.32, 32.4], [4.75, 1.76, 32.03], [1.87, 1.3, 32.03], [3.72, 14.6, 30.63], [0.88, 3.37, 30.65], [5.42, 1.4, 28.99], [2.62, 1.73, 28.88], [3.77, 0.08, 28.78], [0.88, 2.77, 28.82], [2.23, 14.02, 28.29], [5.19, 3.97, 28.27]], "largest_force_eV_per_A": 0.021}, "notes_on_the_results": {"warnings": ["BaZnF₄'s bare levels, and so the dipole, are those of its partly filled plane, and may be far from a real surface's. So may the line-up, where the crystals hardly bond.", "Alone, the slab of Ta₂O₅ has states deep in its gap, as a face that isn't fully reconstructed does. Its bare levels, the dipole and the work may therefore be far from a real surface's, and so may the line-up where the crystals hardly bond.", "The joined cell has rearranged, moving an atom of F in BaZnF₄ by 3.0 Å, and another search could end elsewhere.", "The crystals have begun to react or mix, and the values include that. These atoms have lost at least half of their shortest bonds to their own crystal, and are bonded to the other: 2 F of BaZnF₄ (from Zn to Ta) and 1 Zn of BaZnF₄ (from F to O)."]}, "run_times": ["structure search with the learned potential PET-MAD and D3 (246 atoms): 1,597 s on 16 vCPUs (AMD EPYC).", "r²SCAN+rVV10 potentials and edges of a bulk crystal in our DFT code, 2 runs (12 to 14 atoms): 6 to 9 s each on 16 vCPUs (AMD EPYC, Intel Xeon).", "HSE06 band edges of a bulk crystal in our DFT code, 2 runs (12 to 14 atoms): 10 to 31 s each on 16 vCPUs (AMD EPYC, Intel Xeon).", "r²SCAN+rVV10 relaxation of a slab in our DFT code, 5 runs (120 to 246 atoms): 120 to 1,746 s each on 16 vCPUs (AMD EPYC).", "r²SCAN+rVV10 single point of a slab in our DFT code, 5 runs (120 to 246 atoms): 86 to 419 s each on 16 vCPUs (AMD EPYC)."]}